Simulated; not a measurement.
{"formula": "K3TiF8", "space_group": "Cmcm", "property": "magnetic ground state among collinear orders", "method": {"name": "r²SCAN", "program": "dft", "known_error": "On insulators without a U in our tests, it told rightly whether a magnet has a net moment or is an antiferromagnet in 124 of 135, missed measured ordered moments by 0.4 μB on average, and gave an order to 9 of 22 that really have none. Its competing phases and elements may have used any of our builds. Put on one zero, their energies agreed within 0.13 meV per atom in nine of ten, but about one magnetic run in fifty ended in another state."}, "notes": ["The moments are spins alone, and a site's is that within a sphere whose radius is about 0.4 of its atom's shortest bond.", "A label such as F1 counts that element's sites, in the structure's order.", "Where the moments lie on non-metals, the gap in r²SCAN can be far narrower than a hybrid functional's."], "caution": "Some of these results are doubtful; see the notes after them.", "values": {"magnetic_order": "ferromagnetic", "kind_of_order_is_decided_in_this_method": false, "net_moment_μB_per_formula_unit": 1.0, "magnetisation_T": 0.057, "site_moments_μB": {"F1": 0.48}, "list_of_orders": [{"order": "spins opposed in all of the F1–F1 pairs at 3.28 Å and none at 6.98 Å", "energy_meV_per_magnetic_atom": -0.3}, {"order": "spins opposed in all of the F1–F1 pairs at 3.28 Å and half at 6.98 Å", "energy_meV_per_magnetic_atom": -0.1}, {"order": "spins opposed in all of the F1–F1 pairs at 3.28 Å and all at 6.98 Å", "energy_meV_per_magnetic_atom": -0.1}, {"order": "spins opposed in half of the F1–F1 pairs at 3.28 Å and none at 6.98 Å", "energy_meV_per_magnetic_atom": 0.0}, {"order": "parallel spins", "energy_meV_per_magnetic_atom": 0}]}, "structure": {"cell": {"a": 7.954, "b": 15.336, "c": 6.689}, "sites": [["K", "4c", 0, 0.1897, 0.25], ["K", "8g", 0.2481, 0.4189, 0.25], ["Ti", "4c", 0, 0.6666, 0.25], ["F", "8f", 0, 0.0632, 0.5045], ["F", "8f", 0, 0.3374, 0.0316], ["F", "8g", 0.166, 0.753, 0.25], ["F", "8g", 0.1687, 0.5818, 0.25]], "relaxed_in": "r²SCAN", "starting_structure": "a guess, made by putting other elements into another crystal's structure, and relaxing or resizing it with learned potentials"}, "ground_state": {"method": "r²SCAN", "program": "dft", "energy_above_hull_meV_per_atom": 24}, "notes_on_the_results": {"notes": ["By their coarse meshes of k-points, the list's energies can be several meV off.", "The lowest orders that were compared lie within 1 meV per magnetic atom of each other, so in this method the crystal would order only below about 10 K, if at all, unless other pairs of spins couple more strongly.", "The magnetic order is undecided, since the lowest states are too close to rank with confidence. One of them has opposed spins and no net moment, and the values are for another.", "No state is clearly lower than this one, of those found from 18 collinear starts. The list's distances and energies, per magnetic atom, are from rougher runs with fewer k-points, on the structure relaxed from parallel spins. With the full k-points, and relaxed only where that promised a gain, the best other state lies 0.1 meV per magnetic atom lower. That is so slight that parallel spins are shown by convention. The gap depends on the order: in r²SCAN and on the same k-points, another state, with opposed spins and no net moment, has a gap that is 0.16 eV wider. The list leaves out further states, from 0.0 up. The atoms that count as magnetic here are 1/4 of the F."]}}